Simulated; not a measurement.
{"series": "The 180° wall on (21-30), an IDB* with a kink every 2½ cells, whose step moves those kinks, in bulk AlN that is strained across its polar axis", "what_changes": "the biaxial strain", "about": "These values are gathered from the members' own records, and the series may have further members that aren't given here. A pair of members is compared in the methods that have both. The methods disagree on it if two put it in opposite orders, each by more than any stated margin, and it's otherwise too close to tell if one is within that margin. Signs are counted likewise. A percentage is null where the mean size is within the margin. Agreement between methods doesn't show that they're right.", "quantities": [{"quantity": "the wall's energy, in mJ/m²", "methods_and_checks": ["Plane-wave PAW DFT at 0 K in the DFT code. r²SCAN+rVV10, r²SCAN and PBEsol each have their own structures, and the LDA and HSE06 are single points on the first's, scaled to their own lattices. No directly measured wall energy was found to check these against."], "members": [{"member": "−4%", "r²SCAN+rVV10": 349.1, "r²SCAN": 330.6, "PBEsol": 346.9, "LDA": 365.2, "HSE06": 337.0}, {"member": "−3%", "r²SCAN+rVV10": 335.9, "r²SCAN": 318.5, "PBEsol": 333.1, "LDA": 350.7, "HSE06": 324.2}, {"member": "−2%", "r²SCAN+rVV10": 321.7, "r²SCAN": 305.5, "PBEsol": 318.4, "LDA": 335.2, "HSE06": 310.9}, {"member": "−1%", "r²SCAN+rVV10": 307.1, "r²SCAN": 292.0, "PBEsol": 303.2, "LDA": 319.4, "HSE06": 297.2}, {"member": "0%", "r²SCAN+rVV10": 292.4, "r²SCAN": 278.4, "PBEsol": 287.6, "LDA": 302.9, "HSE06": 283.0}, {"member": "+1%", "r²SCAN+rVV10": 277.8, "r²SCAN": 265.0, "PBEsol": 272.4, "LDA": 287.0, "HSE06": 269.2}, {"member": "+2%", "r²SCAN+rVV10": 263.5, "r²SCAN": 251.8, "PBEsol": 257.5, "LDA": 271.3, "HSE06": 255.6}, {"member": "+3%", "r²SCAN+rVV10": 249.5, "r²SCAN": 239.0, "PBEsol": 242.7, "LDA": 255.6, "HSE06": 242.3}, {"member": "+4%", "r²SCAN+rVV10": 235.7, "r²SCAN": 226.4, "PBEsol": 227.9, "LDA": 239.9, "HSE06": 229.2}, {"member": "+5%", "r²SCAN+rVV10": 221.8, "r²SCAN": 213.9, "PBEsol": 212.7, "LDA": 223.7, "HSE06": 215.9}], "agreement": {"margin": 2.0, "all methods": {"on_each_member's_sign": {"agree": 10, "disagree": 0}, "on_each_pair's_order": {"agree": 45, "disagree": 0}}, "r²SCAN against r²SCAN+rVV10": {"on_each_member's_sign": {"agree": 10, "disagree": 0}, "on_each_pair's_order": {"agree": 45, "disagree": 0}, "mean_difference": -13.3, "mean_absolute_difference_as_percent_of_the_mean_size": 4.7, "mean_absolute_difference_in_changes_between_members_as_percent_of_their_mean_size": 8.2}, "PBEsol against r²SCAN+rVV10": {"on_each_member's_sign": {"agree": 10, "disagree": 0}, "on_each_pair's_order": {"agree": 45, "disagree": 0}, "mean_difference": -5.21, "mean_absolute_difference_as_percent_of_the_mean_size": 1.8, "mean_absolute_difference_in_changes_between_members_as_percent_of_their_mean_size": 5.2}, "LDA against r²SCAN+rVV10": {"on_each_member's_sign": {"agree": 10, "disagree": 0}, "on_each_pair's_order": {"agree": 45, "disagree": 0}, "mean_difference": 9.64, "mean_absolute_difference_as_percent_of_the_mean_size": 3.4, "mean_absolute_difference_in_changes_between_members_as_percent_of_their_mean_size": 10.8}, "HSE06 against r²SCAN+rVV10": {"on_each_member's_sign": {"agree": 10, "disagree": 0}, "on_each_pair's_order": {"agree": 45, "disagree": 0}, "mean_difference": -9.0, "mean_absolute_difference_as_percent_of_the_mean_size": 3.2, "mean_absolute_difference_in_changes_between_members_as_percent_of_their_mean_size": 5.0}}}, {"quantity": "the barrier to one step of the whole wall, in mJ/m²", "methods_and_checks": ["Plane-wave PAW DFT at 0 K in the DFT code. r²SCAN+rVV10, r²SCAN and PBEsol each have their own structures, and the LDA and HSE06 are single points on the first's, scaled to their own lattices. These barriers are for a periodic cell, and none has been checked against a measurement. In AlN eight defects' effects on one changed by 100% of their mean size, on average, in a cell of twice the area."], "members": [{"member": "−4%", "r²SCAN+rVV10": 305.6, "r²SCAN": 303.5, "PBEsol": 284.4, "LDA": 300.5, "HSE06": 301.6}, {"member": "−3%", "r²SCAN+rVV10": 274.8, "r²SCAN": 273.3, "PBEsol": 254.5, "LDA": 269.0, "HSE06": 271.3}, {"member": "−2%", "r²SCAN+rVV10": 247.4, "r²SCAN": 246.4, "PBEsol": 228.1, "LDA": 241.1, "HSE06": 244.2}, {"member": "−1%", "r²SCAN+rVV10": 222.9, "r²SCAN": 222.4, "PBEsol": 204.4, "LDA": 215.9, "HSE06": 220.0}, {"member": "0%", "r²SCAN+rVV10": 200.9, "r²SCAN": 201.0, "PBEsol": 183.2, "LDA": 193.3, "HSE06": 198.3}, {"member": "+1%", "r²SCAN+rVV10": 180.9, "r²SCAN": 181.5, "PBEsol": 163.8, "LDA": 172.5, "HSE06": 178.5}, {"member": "+2%", "r²SCAN+rVV10": 162.5, "r²SCAN": 163.6, "PBEsol": 145.8, "LDA": 153.3, "HSE06": 160.4}, {"member": "+3%", "r²SCAN+rVV10": 145.2, "r²SCAN": 146.8, "PBEsol": 128.9, "LDA": 135.1, "HSE06": 143.3}, {"member": "+4%", "r²SCAN+rVV10": 128.7, "r²SCAN": 130.8, "PBEsol": 112.4, "LDA": 117.4, "HSE06": 126.8}, {"member": "+5%", "r²SCAN+rVV10": 112.1, "r²SCAN": 114.8, "PBEsol": 95.7, "LDA": 99.3, "HSE06": 110.3}], "agreement": {"margin": 2.0, "all methods": {"on_each_member's_sign": {"agree": 10, "disagree": 0}, "on_each_pair's_order": {"agree": 45, "disagree": 0}}, "r²SCAN against r²SCAN+rVV10": {"on_each_member's_sign": {"agree": 10, "disagree": 0}, "on_each_pair's_order": {"agree": 45, "disagree": 0}, "mean_difference": 0.31, "mean_absolute_difference_as_percent_of_the_mean_size": 0.7, "mean_absolute_difference_in_changes_between_members_as_percent_of_their_mean_size": 2.5}, "PBEsol against r²SCAN+rVV10": {"on_each_member's_sign": {"agree": 10, "disagree": 0}, "on_each_pair's_order": {"agree": 45, "disagree": 0}, "mean_difference": -18.0, "mean_absolute_difference_as_percent_of_the_mean_size": 9.1, "mean_absolute_difference_in_changes_between_members_as_percent_of_their_mean_size": 2.7}, "LDA against r²SCAN+rVV10": {"on_each_member's_sign": {"agree": 10, "disagree": 0}, "on_each_pair's_order": {"agree": 45, "disagree": 0}, "mean_difference": -8.36, "mean_absolute_difference_as_percent_of_the_mean_size": 4.2, "mean_absolute_difference_in_changes_between_members_as_percent_of_their_mean_size": 3.9}, "HSE06 against r²SCAN+rVV10": {"on_each_member's_sign": {"agree": 10, "disagree": 0}, "on_each_pair's_order": {"agree": 45, "disagree": 0}, "mean_difference": -2.63, "mean_absolute_difference_as_percent_of_the_mean_size": 1.3, "mean_absolute_difference_in_changes_between_members_as_percent_of_their_mean_size": 1.2}}}]}